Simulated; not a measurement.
{"property": "segregation of a dopant, solute or vacancy to a planar fault", "host": "Ru", "host_structure": "hcp", "fault": "top of the slip by 1/3[1 -1 0 0] on (0 0 0 1)", "guest": "Pt on a site of Ru", "series": ["Guests on sites of Ru at the top of the slip by 1/3[1 -1 0 0] on (0 0 0 1) in hcp Ru"], "definition": "A segregation energy is that of the cell with the guest at a site, less that with it at the reference, 9.7 Å from the fault's middle. A negative one means that the fault binds the guest. The crystal has slipped by 0.56 of the vector, where its energy is highest, so a negative one lowers the barrier to slip.", "method": "r²SCAN, with plane waves and PAW, in a fixed periodic cell of 120 sites, in which the faults lie 21 Å apart and the guest 9.4 Å from its images. The learned potential PET-MAD, which knows no charge, relaxed 15 starts, with the guest or its neighbours pushed off each site. r²SCAN relaxed every atom, from each ideal site, keeping each start's symmetry, with each atomic plane's centre held sideways. The plane waves faded out smoothly about a cutoff of 570 eV, with Gaussian smearing of 0.2 eV, and energies are taken to zero width. It was relaxed on 4×4×1 k-points, and its energy is on 7×7×2. The DFT code's search for lower electronic states ran on each final structure, on the coarser mesh, and included magnetic ones. PBEsol and RPBE repeated the main sites as single points on r²SCAN's structures, at 360 and 360 eV. The structures were scaled by 0.996 for PBEsol and 1.011 for RPBE, which brings the pure host to that functional's own volume. There is no spin–orbit coupling, and no vibration or temperature. Neighbours are listed out to 3.22 Å, or to 1.22 times the nearest one's distance if that is more.", "known_errors": "These segregation energies haven't been checked against measurements. Wider or longer cells, or denser k-meshes, moved the energies of ten substitutional solutes in nonmagnetic elemental metals by 0.005 eV (5%) on average, and at most by 0.02. Larger cells weren't tried in compounds. A search with three times the starts and no symmetry changed one of 13 cases drawn at random, none of them an interstitial, by over 0.01 eV. That was Ni in TiN, by 0.06, which can leave its site in several directions. A metal's expansion is an estimate, corrected by the finer mesh's stress and a guessed stiffness, and can differ by 0.05 Å from its relaxed structure's.", "doubts": ["Some of these results are doubtful; see the notes after them."], "segregation_energy_on_the_site_nearest_the_fault's_middle_eV": {"r2SCAN": -0.356, "PBEsol": -0.334, "RPBE": -0.328}, "agreement": "The methods agree on the sign. They span 0.028, or 8% of their mean size.", "sites": [{"height_ang": -1.15, "segregation_energy_eV": {"r2SCAN": -0.356, "PBEsol": -0.334, "RPBE": -0.328}, "r2SCAN": {"without_the_guest": {"neighbours_ang": "3 Ru at 2.618, 2 Ru at 2.673, 6 Ru at 2.704, 1 Ru at 3.219", "bader_charge_e": -0.02}, "neighbours_ang": "4 Ru at 2.672, 1 Ru at 2.685, 4 Ru at 2.734, 2 Ru at 2.758, 1 Ru at 3.180", "move_off_the_site_ang": 0.04, "bader_charge_e": -0.58, "segregation_on_the_coarser_mesh_eV": -0.334}}, {"height_ang": -3.25, "segregation_energy_eV": {"r2SCAN": 0.07, "PBEsol": 0.071, "RPBE": 0.067}, "r2SCAN": {"without_the_guest": {"neighbours_ang": "3 Ru at 2.618, 3 Ru at 2.633, 6 Ru at 2.704", "bader_charge_e": 0.02}, "neighbours_ang": "1 Ru at 2.659, 4 Ru at 2.673, 1 Ru at 2.680, 4 Ru at 2.716, 2 Ru at 2.723", "move_off_the_site_ang": 0.01, "bader_charge_e": -0.55, "segregation_on_the_coarser_mesh_eV": 0.077}}, {"height_ang": -5.37, "segregation_energy_eV": {"r2SCAN": -0.008}, "r2SCAN": {"without_the_guest": {"neighbours_ang": "3 Ru at 2.633, 3 Ru at 2.654, 6 Ru at 2.704", "bader_charge_e": 0.0}, "neighbours_ang": "3 Ru at 2.667, 3 Ru at 2.677, 6 Ru at 2.725", "move_off_the_site_ang": 0.01, "bader_charge_e": -0.57, "segregation_on_the_coarser_mesh_eV": 0.012}}, {"height_ang": -7.52, "segregation_energy_eV": {"r2SCAN": -0.069}, "r2SCAN": {"without_the_guest": {"neighbours_ang": "3 Ru at 2.643, 3 Ru at 2.654, 6 Ru at 2.704", "bader_charge_e": -0.01}, "neighbours_ang": "4 Ru at 2.678, 2 Ru at 2.682, 6 Ru at 2.725", "move_off_the_site_ang": 0.0, "bader_charge_e": -0.57, "segregation_on_the_coarser_mesh_eV": -0.06}}, {"height_ang": 9.65, "role": "the reference", "stands_at_eV": 0.0, "r2SCAN": {"without_the_guest": {"neighbours_ang": "3 Ru at 2.636, 3 Ru at 2.643, 6 Ru at 2.704", "bader_charge_e": 0.0}, "neighbours_ang": "6 Ru at 2.673, 6 Ru at 2.723", "move_off_the_site_ang": 0.0, "bader_charge_e": -0.56}}], "change_in_the_fault's_energy_for_each_percent_of_those_sites_mJ_per_m2": {"about": "It's an estimate for dilute guests spread at random, with no segregation. One part sums the energies on the 6 atomic planes of Ru nearest the fault, and is uncertain by about 10.5, from the reference alone. The other is from the fault's own stress, as each per cent changes the lattice by +0.038%, taken as alike along all axes.", "r2SCAN": -14.5, "its_parts": {"from_the_sites": -14.9, "from_the_lattice": 0.3}}, "relaxation_volume_at_the_reference_from_the_cell's_pressure_r2SCAN_ang3": 1.5, "clean_fault_r2SCAN": {"energy_mJ_per_m2": 1026, "expansion_along_the_normal_ang": 0.11, "volume_for_each_site_ang3": 13.57}, "perfect_crystal_r2SCAN": {"space_group": "P6_3/mmc (194)", "unstrained_cell_to_which_the_indices_refer": {"a_ang": 2.704, "b_ang": 2.704, "c_ang": 4.263, "alpha": 90.0, "beta": 90.0, "gamma": 120.0}, "bulk_modulus_at_fixed_shape_and_sites_GPa": 338}, "structures_r2SCAN": {"about": "The atoms are those nearest the guest, in Å from it, with z along the fault's normal.", "cell_ang": [[8.113, -4.684, 0.0], [0.0, 9.368, 0.0], [0.0, 0.874, 21.427]], "at_a_height_of_-1.15_ang": ["Pt 0.000 0.000 0.000", "Ru -1.365 0.109 2.295", "Ru 1.365 0.109 2.295", "Ru -1.363 -0.773 -2.165", "Ru 1.363 -0.773 -2.165", "Ru 0.000 1.585 -2.167", "Ru 2.734 0.006 -0.035", "Ru -2.734 0.006 -0.035", "Ru -1.374 -2.364 -0.041", "Ru 1.374 -2.364 -0.041", "Ru 1.364 2.396 -0.034", "Ru -1.364 2.396 -0.034", "Ru 0.000 -2.236 2.261", "Ru 0.000 2.437 2.261", "Ru 0.000 -3.108 -2.155", "Ru 2.697 1.569 -2.141", "Ru -2.697 1.569 -2.141", "Ru -2.705 -2.231 2.266", "Ru 2.705 -2.231 2.266", "Ru 0.000 0.012 -4.267", "Ru 2.705 2.440 2.263", "Ru -2.705 2.440 2.263", "Ru 0.000 0.887 4.375", "Ru -2.707 -3.112 -2.156", "Ru 2.707 -3.112 -2.156", "Ru 4.056 -0.770 -2.152", "Ru -4.056 -0.770 -2.152", "Ru 0.000 -4.665 -0.056", "Ru -1.353 3.917 -2.154", "Ru -4.055 -2.332 -0.043"], "at_the_reference": ["Pt 0.000 0.000 0.000", "Ru 0.000 -1.574 2.158", "Ru 1.364 0.788 2.158", "Ru -1.364 0.788 2.158", "Ru 0.000 -1.576 -2.160", "Ru 1.365 0.789 -2.160", "Ru -1.365 0.789 -2.160", "Ru -1.359 -2.359 0.005", "Ru 1.359 -2.359 0.005", "Ru 1.364 2.357 0.003", "Ru 2.723 0.004 0.004", "Ru -2.723 0.004 0.004", "Ru -1.364 2.357 0.003", "Ru -2.705 -1.561 2.128", "Ru 2.705 -1.561 2.128", "Ru 0.000 3.123 2.128", "Ru -2.705 -1.561 -2.129", "Ru 2.705 -1.561 -2.129", "Ru 0.000 3.124 -2.130", "Ru 0.000 0.001 4.264", "Ru 0.000 0.000 -4.279", "Ru -1.353 -3.905 -2.132", "Ru 1.353 -3.905 -2.132", "Ru 2.706 3.126 2.131", "Ru 1.354 -3.906 2.132", "Ru -2.706 3.125 -2.132", "Ru -2.706 3.126 2.131", "Ru 0.000 -4.683 0.004", "Ru 4.056 2.342 0.004", "Ru -4.056 2.342 0.004"]}, "notes_on_the_results": {"doubts": ["The two farthest sites differ by 0.069 eV, or 19% of the largest energy near the fault, so the reference is that uncertain."]}, "run_times": ["r²SCAN relaxation of the perfect crystal, in the DFT code (2 atoms): 19 s on 8 vCPUs (AMD EPYC).", "r²SCAN single points of the perfect crystal, in the DFT code (10 atoms): 38 s on 8 vCPUs (AMD EPYC).", "r²SCAN relaxations and single points along a slip, in the DFT code, 2 runs (10 atoms): 110 to 1,107 s each on 16 vCPUs (AMD EPYC).", "a search of a guest's sites and forms on the learned potential PET-MAD (120 atoms): 92 s on 16 vCPUs (AMD EPYC).", "r²SCAN runs of the wide cell without a guest, in the DFT code, 2 runs (120 atoms): 152 to 1,197 s each on 16 vCPUs (AMD EPYC).", "r²SCAN relaxation and single point of a guest at one site, in the DFT code, 5 runs (120 atoms): 2,980 to 5,936 s each on 16 vCPUs (AMD EPYC, Intel Xeon).", "PBEsol search for the perfect crystal's volume, in the DFT code (2 atoms): 7 s on 8 vCPUs (AMD EPYC).", "PBEsol single points on r²SCAN's structures, in the DFT code, 3 runs (120 atoms): 836 to 942 s each on 16 vCPUs (AMD EPYC).", "RPBE search for the perfect crystal's volume, in the DFT code (2 atoms): 9 s on 8 vCPUs (AMD EPYC).", "RPBE single points on r²SCAN's structures, in the DFT code, 3 runs (120 atoms): 801 to 1,188 s each on 16 vCPUs (AMD EPYC)."]}